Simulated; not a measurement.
{"material": "Pm-3m Ca₃PN(110) on Pbcn AlTaO₄(010)", "family": "junctions of semiconductors and insulators", "design": {"substrate": "AlTaO4", "film": "Ca3PN", "fit": 1}, "method": "One abrupt interface between two stoichiometric slabs in vacuum, at 0 K, with the film strained to the substrate. Indices are on the axes of each space group's standard setting. Each crystal was relaxed beforehand in r²SCAN+rVV10 in VASP. The learned potential PET-MAD ranked its faces and endings, and with D3 chose the arrangement, and but for magnetic metals and some other magnets set the film's thinning and inner displacements and each slab's far face, which DFT holds as they are. r²SCAN+rVV10 in our DFT code (PAW, 480 eV, dipole correction) relaxed up to 6 Å on each side of the interface, and the same atoms of each slab alone, for up to three pairs of endings. The values are those of the pair with the highest work of separation less the cost of its two cuts, which is the potential's less what the bare slabs gain in DFT. Band edges are those of the unstrained bulk crystals in HSE06, plus any spin–orbit shift from r²SCAN in VASP, lined up by the atoms' potentials in each slab's middle, and followed to the interface along any field there.", "check_against_measurements": {"summary": "The valence offsets were compared with published measurements on 103 pairs, whatever face was measured, and the conduction offsets on 40, many of them derived from measured gaps. They were 0.91 and 0.93 eV off (root mean square). Half of the valence offsets were within 0.38 eV, but 19 missed by over 1 eV, and the worst by 3.9 eV. Sorted afterwards, those with a face that is said to be made neutral by a partly filled plane, or with a warning of a field, did no better than predicting no change, and those with a gap of over 6 eV were about 1.2 eV off. The work and the dipole are unchecked. About a fifth of the library was added after this comparison: most of its magnets, ordered alloys and semimetals, every crystal of over 24 atoms, and those with Pr, Nd or a noble gas.", "properties": {"valence offset": {"bar": "missed, with a mean error in a change of 0.92 eV, against a bar of 0.35 and 1.76 for predicting no change", "least_change_taken_as_resolved": "0.95 eV"}, "conduction offset": {"bar": "missed, with a mean error in a change of 0.70 eV, against a bar of 0.35 and 1.42 for predicting no change", "least_change_taken_as_resolved": "0.95 eV"}}}, "warnings": ["Nothing tests how far the two crystals would react in time, or whether this interface could be grown. Other faces, endings or oxygen contents can give very different values."], "caution": "Some of these results are doubtful; see the notes after them.", "substrate": {"formula": "AlTaO4", "space_group": "Pbcn", "lattice_lengths_A": [4.462, 11.259, 4.749], "face": "(010)", "cells_in_the_ending": 1, "outer_planes_before_relaxing": "AlO₂, TaO₂ at 1.4 Å, TaO₂ at 2.9 Å", "on_the_relaxed_bare_face": "each element's outermost atom lies at a depth of 0.0 Å for O, 0.4 Å for Al and 1.2 Å for Ta", "hse06_gap_eV": 4.98, "r2scan_rvv10_gap_without_spin_orbit_coupling_eV": 3.94, "spin_orbit_coupling_included": true, "bare_ionisation_energy_eV": 7.74, "bare_electron_affinity_eV": 2.75}, "film": {"formula": "Ca3PN", "space_group": "Pm-3m", "lattice_lengths_A": [4.697, 4.697, 4.697], "face": "(110)", "cells_in_the_ending": 1, "outer_planes_before_relaxing": "Ca, CaPN at 1.7 Å (the cut goes through a plane of Ca₂, and leaves it partly filled, with Ca)", "on_the_relaxed_bare_face": "each element's outermost atom lies at a depth of 0.0 Å for Ca, 1.1 Å for N and 1.3 Å for P", "note": "The lattice lengths are the unstrained crystal's, and the bare levels the strained film's.", "hse06_gap_eV": 1.62, "r2scan_rvv10_gap_without_spin_orbit_coupling_eV": 1.11, "spin_orbit_coupling_included": false, "bare_ionisation_energy_eV": 2.29, "bare_electron_affinity_eV": 0.67}, "fit": "2 cells of Ca₃PN(110) on 3 of AlTaO₄(010), with [001] along [001], in 63.6 Å² and 214 atoms; the film is strained by +1.1% and +0.8% in the plane and −0.4% along its normal", "values": {"valence_offset_eV": 3.72, "conduction_offset_eV": 0.36, "work_of_separation_J_per_m2": 1.55, "shortest_distance_across_A": 1.87, "interface_dipole_eV": -1.73, "alignment": "staggered (type II), with the lower conduction edge in AlTaO₄ and the higher valence edge in Ca₃PN"}, "standard_errors": {}, "definitions": {"valence_offset_eV": "The film's valence edge less the substrate's.", "conduction_offset_eV": "The film's conduction edge less the substrate's.", "work_of_separation_J_per_m2": "The energy to part the interface into two relaxed slabs, with the film still strained.", "shortest_distance_across_A": "The shortest distance between an atom of the substrate and one of the film.", "interface_dipole_eV": "How far joining raises the film's levels against the substrate's, from where a common vacuum level puts them."}, "search": ["the learned potential PET-MAD, with D3's dispersion, relaxed 32 placings, and has a work of separation of 1.69 J/m² for this one", "AlTaO₄ ends, before relaxing and in one cell of its face, in AlO₂, TaO₂ at 1.4 Å, TaO₂ at 2.9 Å", "Ca₃PN ends, before relaxing and in one cell of its face, in Ca, CaPN at 1.7 Å (the cut goes through a plane of Ca₂, and leaves it partly filled, with Ca)"], "other_endings": [], "bonding": "shortest distance across 1.87 Å (N–Al, the film's atom first); contacts within 1.17 times their covalent radii and 0.7 Å of both atoms' shortest: N–Al 3.1 per nm² at 1.87–1.89 Å, Ca–O 12.6 per nm² at 2.33–2.68 Å", "structure": {"cell_A": [[0.0, 4.749, 0.0], [-13.388, 0.0, 0.0], [0.0, 0.0, 60.48]], "symbols": "O O Al Ta O O O O Ta Al O O O O Al Ta O O O O Ta Al O O O O Al Ta O O O O Ta Al O O O O Al Ta O O O O Ta Al O O O O Al Ta O O O O Ta Al O O O O Al Ta O O O O Ta Al O O O O Al Ta O O O O Ta Al O O O O Al Ta O O O O Ta Al O O O O Al Ta O O O O Ta Al O O O O Al Ta O O O O Ta Al O O O O Al Ta O O O O Ta Al O O O O Al Ta O O O O Ta Al O O Ca Ca P N Ca Ca Ca P N Ca Ca Ca P N Ca Ca Ca P N Ca Ca Ca P N Ca Ca Ca P N Ca Ca Ca P N Ca Ca Ca P N Ca Ca Ca P N Ca Ca Ca P N Ca Ca Ca P N Ca Ca Ca P N Ca Ca Ca P N Ca Ca Ca P N Ca", "substrate_atoms": 144, "positions_from_the_learned_potential_A": [[-7.74, 4.62, 7.64], [-5.64, 2.5, 7.65], [-8.92, 1.19, 8.01], [-6.69, 3.56, 8.83], [-7.96, 2.09, 9.19], [-5.43, 0.29, 9.19], [-7.69, 4.4, 10.57], [-5.7, 2.72, 10.56], [-8.93, 1.19, 10.87], [-6.69, 3.56, 11.93], [-7.74, 2.02, 12.07], [-5.65, 0.36, 12.07], [-5.66, 2.74, 13.35], [-7.73, 4.39, 13.35], [-6.69, 1.19, 13.44], [-8.93, 3.56, 14.6], [-5.68, 0.39, 14.82], [-7.7, 1.99, 14.82], [-5.47, 2.76, 16.23], [-7.91, 4.36, 16.23], [-6.69, 1.19, 16.44], [-8.93, 3.56, 17.61], [-5.5, 0.36, 17.69], [-7.89, 2.01, 17.69], [-7.89, 4.39, 18.98], [-5.5, 2.74, 18.98], [-8.93, 1.19, 19.07], [-6.69, 3.56, 20.23], [-7.91, 1.99, 20.45], [-5.47, 0.39, 20.45], [-7.7, 4.36, 21.86], [-5.68, 2.76, 21.86], [-8.93, 1.19, 22.07], [-6.69, 3.56, 23.24], [-7.73, 2.01, 23.32], [-5.66, 0.36, 23.32], [-5.64, 2.73, 24.67], [-7.72, 4.39, 24.66], [-6.7, 1.19, 24.72], [-8.93, 3.62, 25.91], [-5.7, 0.34, 26.14], [-7.68, 2.03, 26.14], [-5.38, 2.69, 27.67], [-8.02, 4.43, 27.67], [-6.75, 1.2, 27.8], [-9.15, 3.63, 28.98], [-5.66, 0.25, 29.07], [-7.81, 2.15, 29.03], [-3.28, 4.62, 7.64], [-1.18, 2.5, 7.65], [-4.46, 1.19, 8.01], [-2.23, 3.56, 8.83], [-3.5, 2.09, 9.19], [-0.96, 0.29, 9.19], [-3.22, 4.4, 10.57], [-1.24, 2.72, 10.56], [-4.46, 1.19, 10.87], [-2.23, 3.56, 11.93], [-3.27, 2.02, 12.07], [-1.19, 0.36, 12.07], [-1.19, 2.74, 13.35], [-3.27, 4.39, 13.35], [-2.23, 1.19, 13.44], [-4.46, 3.56, 14.6], [-1.22, 0.39, 14.82], [-3.24, 1.99, 14.82], [-1.01, 2.76, 16.23], [-3.45, 4.36, 16.23], [-2.23, 1.19, 16.44], [-4.46, 3.56, 17.61], [-1.04, 0.36, 17.69], [-3.42, 2.01, 17.69], [-3.42, 4.39, 18.98], [-1.04, 2.74, 18.98], [-4.46, 1.19, 19.07], [-2.23, 3.56, 20.23], [-3.45, 1.99, 20.45], [-1.01, 0.39, 20.45], [-3.24, 4.36, 21.86], [-1.22, 2.76, 21.86], [-4.46, 1.19, 22.07], [-2.23, 3.56, 23.24], [-3.27, 2.01, 23.32], [-1.19, 0.36, 23.32], [-1.22, 2.7, 24.58], [-3.3, 4.35, 24.68], [-2.28, 1.17, 24.68], [-4.49, 3.55, 25.93], [-1.24, 0.32, 26.04], [-3.22, 1.96, 26.15], [-0.89, 2.62, 27.41], [-3.47, 4.39, 27.62], [-2.17, 1.11, 27.7], [-4.39, 3.56, 28.97], [-1.12, 0.0, 29.01], [-3.08, 2.1, 29.03], [-12.21, 4.62, 7.64], [-10.1, 2.5, 7.65], [-13.39, 1.19, 8.01], [-11.16, 3.56, 8.83], [-12.42, 2.09, 9.19], [-9.89, 0.29, 9.19], [-12.15, 4.4, 10.57], [-10.16, 2.72, 10.56], [-0.0, 1.19, 10.87], [-11.16, 3.56, 11.93], [-12.2, 2.02, 12.07], [-10.11, 0.36, 12.07], [-10.12, 2.74, 13.35], [-12.19, 4.39, 13.35], [-11.16, 1.19, 13.44], [0.0, 3.56, 14.6], [-10.15, 0.39, 14.82], [-12.17, 1.99, 14.82], [-9.94, 2.76, 16.23], [-12.38, 4.36, 16.23], [-11.16, 1.19, 16.44], [0.0, 3.56, 17.61], [-9.96, 0.36, 17.69], [-12.35, 2.01, 17.69], [-12.35, 4.39, 18.98], [-9.96, 2.74, 18.98], [0.0, 1.19, 19.07], [-11.16, 3.56, 20.23], [-12.38, 1.99, 20.45], [-9.94, 0.39, 20.45], [-12.17, 4.36, 21.86], [-10.15, 2.76, 21.86], [0.0, 1.19, 22.07], [-11.16, 3.56, 23.24], [-12.19, 2.01, 23.32], [-10.12, 0.36, 23.32], [-10.09, 2.78, 24.65], [-12.18, 4.42, 24.57], [-11.1, 1.21, 24.67], [-0.0, 3.56, 25.7], [-10.13, 0.44, 26.09], [-12.15, 2.05, 26.0], [-9.95, 2.79, 27.55], [-12.41, 4.5, 27.33], [-11.24, 1.33, 27.7], [-13.28, 3.59, 28.51], [-10.25, 0.35, 28.91], [-12.22, 2.32, 29.04], [-8.65, 3.58, 52.84], [-10.95, 1.2, 51.74], [-0.85, 1.2, 51.51], [-10.6, 3.57, 51.75], [-12.69, 3.57, 50.36], [-9.37, 3.57, 49.8], [-0.65, 1.2, 48.43], [-10.79, 1.2, 48.37], [-0.72, 3.57, 48.44], [-9.06, 3.57, 46.79], [-12.41, 3.57, 46.79], [-10.74, 1.2, 45.14], [-0.7, 1.2, 45.14], [-10.74, 3.57, 45.14], [-12.41, 3.57, 43.48], [-9.06, 3.57, 43.48], [-0.7, 1.2, 41.83], [-10.74, 1.2, 41.83], [-0.7, 3.57, 41.83], [-9.06, 3.57, 40.17], [-12.41, 3.57, 40.17], [-10.74, 1.2, 38.52], [-0.7, 1.2, 38.52], [-10.74, 3.57, 38.52], [-12.41, 3.57, 36.86], [-9.06, 3.57, 36.86], [-0.68, 1.19, 35.25], [-10.78, 1.2, 35.22], [-0.7, 3.56, 35.2], [-8.87, 3.61, 33.28], [-12.6, 3.58, 33.41], [-9.39, 1.25, 30.83], [-1.18, 1.13, 32.38], [-9.16, 3.62, 30.88], [-6.8, 3.57, 30.67], [-1.96, 3.58, 52.84], [-4.25, 1.2, 51.74], [-7.54, 1.2, 51.51], [-3.91, 3.57, 51.75], [-5.99, 3.57, 50.36], [-2.68, 3.57, 49.8], [-7.34, 1.2, 48.43], [-4.1, 1.2, 48.37], [-7.41, 3.57, 48.44], [-2.37, 3.57, 46.79], [-5.72, 3.57, 46.79], [-4.04, 1.2, 45.14], [-7.39, 1.2, 45.14], [-4.04, 3.57, 45.14], [-5.72, 3.57, 43.48], [-2.37, 3.57, 43.48], [-7.39, 1.2, 41.83], [-4.04, 1.2, 41.83], [-7.39, 3.57, 41.83], [-2.37, 3.57, 40.17], [-5.72, 3.57, 40.17], [-4.04, 1.2, 38.52], [-7.39, 1.2, 38.52], [-4.04, 3.57, 38.52], [-5.72, 3.57, 36.86], [-2.37, 3.57, 36.86], [-7.44, 1.2, 35.26], [-4.03, 1.2, 35.47], [-7.37, 3.58, 35.22], [-2.46, 3.55, 33.75], [-5.64, 3.57, 33.69], [-4.34, 1.15, 31.08], [-6.96, 1.21, 32.48], [-4.29, 3.54, 30.9], [-1.96, 3.41, 30.68]], "relaxed_positions_A": [[-7.74, 4.62, 7.64], [-5.64, 2.5, 7.65], [-8.92, 1.19, 8.01], [-6.69, 3.56, 8.83], [-7.96, 2.09, 9.19], [-5.43, 0.29, 9.19], [-7.69, 4.4, 10.57], [-5.7, 2.72, 10.56], [-8.93, 1.19, 10.87], [-6.69, 3.56, 11.93], [-7.74, 2.02, 12.07], [-5.65, 0.36, 12.07], [-5.66, 2.74, 13.35], [-7.73, 4.39, 13.35], [-6.69, 1.19, 13.44], [-8.93, 3.56, 14.6], [-5.68, 0.39, 14.82], [-7.7, 1.99, 14.82], [-5.47, 2.76, 16.23], [-7.91, 4.36, 16.23], [-6.69, 1.19, 16.44], [-8.93, 3.56, 17.61], [-5.5, 0.36, 17.69], [-7.89, 2.01, 17.69], [-7.89, 4.39, 18.98], [-5.5, 2.74, 18.98], [-8.93, 1.19, 19.07], [-6.69, 3.56, 20.23], [-7.91, 1.99, 20.45], [-5.47, 0.39, 20.45], [-7.7, 4.36, 21.86], [-5.68, 2.76, 21.86], [-8.93, 1.19, 22.07], [-6.69, 3.56, 23.24], [-7.73, 2.01, 23.32], [-5.66, 0.36, 23.32], [-5.64, 2.73, 24.65], [-7.73, 4.39, 24.64], [-6.7, 1.19, 24.75], [-8.93, 3.62, 25.91], [-5.69, 0.34, 26.12], [-7.68, 2.03, 26.12], [-5.37, 2.68, 27.63], [-8.03, 4.43, 27.62], [-6.75, 1.2, 27.81], [-9.14, 3.61, 28.98], [-5.69, 0.22, 29.05], [-7.79, 2.18, 29.01], [-3.28, 4.62, 7.64], [-1.18, 2.5, 7.65], [-4.46, 1.19, 8.01], [-2.23, 3.56, 8.83], [-3.5, 2.09, 9.19], [-0.96, 0.29, 9.19], [-3.22, 4.4, 10.57], [-1.24, 2.72, 10.56], [-4.46, 1.19, 10.87], [-2.23, 3.56, 11.93], [-3.27, 2.02, 12.07], [-1.19, 0.36, 12.07], [-1.19, 2.74, 13.35], [-3.27, 4.39, 13.35], [-2.23, 1.19, 13.44], [-4.46, 3.56, 14.6], [-1.22, 0.39, 14.82], [-3.24, 1.99, 14.82], [-1.01, 2.76, 16.23], [-3.45, 4.36, 16.23], [-2.23, 1.19, 16.44], [-4.46, 3.56, 17.61], [-1.04, 0.36, 17.69], [-3.42, 2.01, 17.69], [-3.42, 4.39, 18.98], [-1.04, 2.74, 18.98], [-4.46, 1.19, 19.07], [-2.23, 3.56, 20.23], [-3.45, 1.99, 20.45], [-1.01, 0.39, 20.45], [-3.24, 4.36, 21.86], [-1.22, 2.76, 21.86], [-4.46, 1.19, 22.07], [-2.23, 3.56, 23.24], [-3.27, 2.01, 23.32], [-1.19, 0.36, 23.32], [-1.22, 2.7, 24.56], [-3.3, 4.35, 24.65], [-2.28, 1.17, 24.71], [-4.49, 3.54, 25.93], [-1.24, 0.32, 26.03], [-3.22, 1.96, 26.13], [-0.89, 2.62, 27.39], [-3.49, 4.39, 27.59], [-2.17, 1.09, 27.73], [-4.4, 3.55, 28.97], [-1.13, -0.01, 29.0], [-3.06, 2.11, 29.01], [-12.21, 4.62, 7.64], [-10.1, 2.5, 7.65], [-13.39, 1.19, 8.01], [-11.16, 3.56, 8.83], [-12.42, 2.09, 9.19], [-9.89, 0.29, 9.19], [-12.15, 4.4, 10.57], [-10.16, 2.72, 10.56], [-0.0, 1.19, 10.87], [-11.16, 3.56, 11.93], [-12.2, 2.02, 12.07], [-10.11, 0.36, 12.07], [-10.12, 2.74, 13.35], [-12.19, 4.39, 13.35], [-11.16, 1.19, 13.44], [0.0, 3.56, 14.6], [-10.15, 0.39, 14.82], [-12.17, 1.99, 14.82], [-9.94, 2.76, 16.23], [-12.38, 4.36, 16.23], [-11.16, 1.19, 16.44], [0.0, 3.56, 17.61], [-9.96, 0.36, 17.69], [-12.35, 2.01, 17.69], [-12.35, 4.39, 18.98], [-9.96, 2.74, 18.98], [0.0, 1.19, 19.07], [-11.16, 3.56, 20.23], [-12.38, 1.99, 20.45], [-9.94, 0.39, 20.45], [-12.17, 4.36, 21.86], [-10.15, 2.76, 21.86], [0.0, 1.19, 22.07], [-11.16, 3.56, 23.24], [-12.19, 2.01, 23.32], [-10.12, 0.36, 23.32], [-10.09, 2.77, 24.63], [-12.18, 4.42, 24.55], [-11.1, 1.21, 24.69], [-0.0, 3.56, 25.7], [-10.14, 0.43, 26.08], [-12.15, 2.04, 26.0], [-9.94, 2.78, 27.53], [-12.42, 4.49, 27.33], [-11.24, 1.33, 27.72], [-13.29, 3.57, 28.51], [-10.23, 0.35, 28.9], [-12.23, 2.3, 29.04], [-8.7, 3.57, 52.94], [-10.99, 1.19, 51.85], [-0.9, 1.2, 51.61], [-10.65, 3.56, 51.86], [-12.73, 3.56, 50.46], [-9.41, 3.56, 49.9], [-0.7, 1.19, 48.53], [-10.84, 1.19, 48.47], [-0.76, 3.56, 48.54], [-9.11, 3.56, 46.89], [-12.46, 3.56, 46.89], [-10.78, 1.19, 45.24], [-0.74, 1.19, 45.24], [-10.78, 3.56, 45.24], [-12.46, 3.56, 43.58], [-9.11, 3.56, 43.58], [-0.74, 1.19, 41.93], [-10.78, 1.19, 41.93], [-0.74, 3.56, 41.93], [-9.11, 3.56, 40.27], [-12.46, 3.56, 40.27], [-10.78, 1.19, 38.62], [-0.74, 1.19, 38.62], [-10.78, 3.56, 38.62], [-12.46, 3.56, 36.97], [-9.11, 3.56, 36.97], [-0.74, 1.18, 35.34], [-10.83, 1.18, 35.21], [-0.73, 3.56, 35.27], [-8.91, 3.59, 33.38], [-12.62, 3.58, 33.55], [-9.43, 1.24, 30.9], [-1.26, 1.13, 32.4], [-9.17, 3.6, 30.86], [-6.81, 3.57, 30.74], [-2.0, 3.57, 52.94], [-4.3, 1.19, 51.85], [-7.59, 1.2, 51.61], [-3.95, 3.56, 51.86], [-6.04, 3.56, 50.46], [-2.72, 3.56, 49.9], [-7.39, 1.19, 48.53], [-4.14, 1.19, 48.47], [-7.46, 3.56, 48.54], [-2.41, 3.56, 46.89], [-5.76, 3.56, 46.89], [-4.09, 1.19, 45.24], [-7.44, 1.19, 45.24], [-4.09, 3.56, 45.24], [-5.76, 3.56, 43.58], [-2.41, 3.56, 43.58], [-7.44, 1.19, 41.93], [-4.09, 1.19, 41.93], [-7.44, 3.56, 41.93], [-2.41, 3.56, 40.27], [-5.76, 3.56, 40.27], [-4.09, 1.19, 38.62], [-7.44, 1.19, 38.62], [-4.09, 3.56, 38.62], [-5.76, 3.56, 36.97], [-2.41, 3.56, 36.97], [-7.48, 1.2, 35.35], [-4.05, 1.19, 35.5], [-7.42, 3.57, 35.28], [-2.48, 3.55, 33.84], [-5.69, 3.57, 33.8], [-4.35, 1.15, 31.15], [-6.98, 1.2, 32.51], [-4.3, 3.54, 30.86], [-1.97, 3.44, 30.74]], "largest_force_eV_per_A": 0.013}, "notes_on_the_results": {"warnings": ["Ca₃PN's bare levels, and so the dipole, are those of its partly filled plane, and may be far from a real surface's. So may the line-up, where the crystals hardly bond.", "The joined cell has rearranged, moving an atom of Ca in Ca₃PN by 2.3 Å, and another search could end elsewhere."]}, "run_times": ["structure search with the learned potential PET-MAD and D3 (214 atoms): 380 s on 16 vCPUs (AMD EPYC).", "r²SCAN+rVV10 potentials and edges of a bulk crystal in our DFT code, 2 runs (5 to 24 atoms): 4 to 7 s each on 16 vCPUs (AMD EPYC).", "HSE06 band edges of a bulk crystal in our DFT code (24 atoms): 12 s on 60 vCPUs (AMD EPYC).", "HSE06 band edges of a bulk crystal in our DFT code (5 atoms): 7 s on 16 vCPUs (AMD EPYC).", "r²SCAN+rVV10 relaxation of a slab in our DFT code, 3 runs (70 to 214 atoms): 138 to 2,028 s each on 16 vCPUs (Intel Xeon).", "r²SCAN+rVV10 single point of a slab in our DFT code, 3 runs (70 to 214 atoms): 118 to 591 s each on 16 vCPUs (Intel Xeon)."]}